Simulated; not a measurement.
{"series": "Wet etching by F⁻, with 6 further water molecules: MH₂ with two M′H₃ groups, one of which leaves", "what_changes": "the elements M and M′", "about": "These values are gathered from the members' own records, and the series may have further members that aren't given here. A pair of members is compared in the methods that have both. The methods disagree on it if two put it in opposite orders, each by more than any stated margin, and it's otherwise too close to tell if one is within that margin. Signs are counted likewise. A percentage is null where the mean size is within the margin. Agreement between methods doesn't show that they're right.", "quantities": [{"quantity": "the free-energy barrier at 25 °C, in kJ/mol, as the largest rise from the separate reactants, their complex or an intermediate", "methods_and_checks": ["Each cluster is a free molecule, whose name gives the bond that breaks after a dash, or as atoms 1 and 2 of its SMILES, and one step's rate isn't a film's etch rate. The functionals' values are def2-TZVPD single points by PySCF 2.15.1, in SMD water unless another continuum is named, on B3LYP-D4's structures, which a learned potential proposed, and with B3LYP-D4's vibrations. Any CCSD(T) is Psi4 1.11's DLPNO, with MP2's correction to the basis limit and ωB97M-V's solvation. The separate reactants are the cluster alone, and the etchant with its waters, each at 1 mol/L but for water, which is pure. Every method's barrier is along the path whose top is the lowest found by ωB97M-V, though it may start from a minimum beside that path, and every method's highest free energy is on that same path, which needn't be the lowest by the other methods. These calculations missed their check against measurements. ωB97M-V's barriers are 13 kJ/mol (17%) off on average for molecules in water, and order 49 of 53 clearly different pairs rightly, but its differences are about as far off as the measured ones are large. Against films' etch rates it's 27 kJ/mol (30%) off for Si, Ge and their compounds, and 44 (54%) too low for metals' oxides. It orders only 24 of 35 clear pairs of films rightly, and wrongly makes nitride faster than silica in dilute HF, and Ge slower than Si in H₂O₂."], "members": [{"member": "SiH₂(SiH₃)–SiH₃", "note": "Associative.", "ωB97M-V": 119.3, "PBE0-D3(BJ)": 122.5, "r²SCAN-D4": 124.4, "LC-ωPBE-D3(BJ)": 137.1, "ωB97M-V in C-PCM": 104.5}, {"member": "SiH₂(GeH₃)–GeH₃", "note": "Associative.", "ωB97M-V": 92.6, "PBE0-D3(BJ)": 98.4, "r²SCAN-D4": 90.1, "LC-ωPBE-D3(BJ)": 114.2, "ωB97M-V in C-PCM": 74.5}, {"member": "GeH₂(SiH₃)–SiH₃", "note": "Direct. Its record lists a doubt.", "ωB97M-V": 180.1, "PBE0-D3(BJ)": 182.4, "r²SCAN-D4": 183.5, "LC-ωPBE-D3(BJ)": 198.6, "ωB97M-V in C-PCM": 174.0}, {"member": "GeH₂(GeH₃)–GeH₃", "note": "Direct.", "ωB97M-V": 164.6, "PBE0-D3(BJ)": 163.0, "r²SCAN-D4": 155.5, "LC-ωPBE-D3(BJ)": 177.8, "ωB97M-V in C-PCM": 151.2}], "agreement": {"margin": 4.0, "all methods": {"on_each_member's_sign": {"agree": 4, "disagree": 0}, "on_each_pair's_order": {"agree": 6, "disagree": 0}}, "PBE0-D3(BJ) against ωB97M-V": {"on_each_member's_sign": {"agree": 4, "disagree": 0}, "on_each_pair's_order": {"agree": 6, "disagree": 0}, "mean_difference": 2.43, "mean_absolute_difference_as_percent_of_the_mean_size": 2.3, "mean_absolute_difference_in_changes_between_members_as_percent_of_their_mean_size": 7.5}, "r²SCAN-D4 against ωB97M-V": {"on_each_member's_sign": {"agree": 4, "disagree": 0}, "on_each_pair's_order": {"agree": 6, "disagree": 0}, "mean_difference": -0.775, "mean_absolute_difference_as_percent_of_the_mean_size": 3.6, "mean_absolute_difference_in_changes_between_members_as_percent_of_their_mean_size": 15.8}, "LC-ωPBE-D3(BJ) against ωB97M-V": {"on_each_member's_sign": {"agree": 4, "disagree": 0}, "on_each_pair's_order": {"agree": 6, "disagree": 0}, "mean_difference": 17.8, "mean_absolute_difference_as_percent_of_the_mean_size": 12.8, "mean_absolute_difference_in_changes_between_members_as_percent_of_their_mean_size": 8.4}, "ωB97M-V in C-PCM against ωB97M-V": {"on_each_member's_sign": {"agree": 4, "disagree": 0}, "on_each_pair's_order": {"agree": 6, "disagree": 0}, "mean_difference": -13.1, "mean_absolute_difference_as_percent_of_the_mean_size": 9.4, "mean_absolute_difference_in_changes_between_members_as_percent_of_their_mean_size": 12.2}}}, {"quantity": "the path's highest free energy above the separate reactants at 25 °C, in kJ/mol", "methods_and_checks": ["Each cluster is a free molecule, whose name gives the bond that breaks after a dash, or as atoms 1 and 2 of its SMILES, and one step's rate isn't a film's etch rate. The functionals' values are def2-TZVPD single points by PySCF 2.15.1, in SMD water unless another continuum is named, on B3LYP-D4's structures, which a learned potential proposed, and with B3LYP-D4's vibrations. Any CCSD(T) is Psi4 1.11's DLPNO, with MP2's correction to the basis limit and ωB97M-V's solvation. The separate reactants are the cluster alone, and the etchant with its waters, each at 1 mol/L but for water, which is pure. Every method's barrier is along the path whose top is the lowest found by ωB97M-V, though it may start from a minimum beside that path, and every method's highest free energy is on that same path, which needn't be the lowest by the other methods. These calculations missed their check against measurements. ωB97M-V's barriers are 13 kJ/mol (17%) off on average for molecules in water, and order 49 of 53 clearly different pairs rightly, but its differences are about as far off as the measured ones are large. Against films' etch rates it's 27 kJ/mol (30%) off for Si, Ge and their compounds, and 44 (54%) too low for metals' oxides. It orders only 24 of 35 clear pairs of films rightly, and wrongly makes nitride faster than silica in dilute HF, and Ge slower than Si in H₂O₂."], "members": [{"member": "SiH₂(SiH₃)–SiH₃", "ωB97M-V": 119.3, "PBE0-D3(BJ)": 122.5, "r²SCAN-D4": 124.4, "LC-ωPBE-D3(BJ)": 137.1, "ωB97M-V in C-PCM": 104.5}, {"member": "SiH₂(GeH₃)–GeH₃", "ωB97M-V": 92.6, "PBE0-D3(BJ)": 98.4, "r²SCAN-D4": 90.1, "LC-ωPBE-D3(BJ)": 114.2, "ωB97M-V in C-PCM": 74.5}, {"member": "GeH₂(SiH₃)–SiH₃", "ωB97M-V": 180.1, "PBE0-D3(BJ)": 182.4, "r²SCAN-D4": 183.5, "LC-ωPBE-D3(BJ)": 198.6, "ωB97M-V in C-PCM": 174.0}, {"member": "GeH₂(GeH₃)–GeH₃", "ωB97M-V": 164.6, "PBE0-D3(BJ)": 163.0, "r²SCAN-D4": 155.5, "LC-ωPBE-D3(BJ)": 177.8, "ωB97M-V in C-PCM": 151.2}], "agreement": {"margin": 4.0, "all methods": {"on_each_member's_sign": {"agree": 4, "disagree": 0}, "on_each_pair's_order": {"agree": 6, "disagree": 0}}, "PBE0-D3(BJ) against ωB97M-V": {"on_each_member's_sign": {"agree": 4, "disagree": 0}, "on_each_pair's_order": {"agree": 6, "disagree": 0}, "mean_difference": 2.43, "mean_absolute_difference_as_percent_of_the_mean_size": 2.3, "mean_absolute_difference_in_changes_between_members_as_percent_of_their_mean_size": 7.5}, "r²SCAN-D4 against ωB97M-V": {"on_each_member's_sign": {"agree": 4, "disagree": 0}, "on_each_pair's_order": {"agree": 6, "disagree": 0}, "mean_difference": -0.775, "mean_absolute_difference_as_percent_of_the_mean_size": 3.6, "mean_absolute_difference_in_changes_between_members_as_percent_of_their_mean_size": 15.8}, "LC-ωPBE-D3(BJ) against ωB97M-V": {"on_each_member's_sign": {"agree": 4, "disagree": 0}, "on_each_pair's_order": {"agree": 6, "disagree": 0}, "mean_difference": 17.8, "mean_absolute_difference_as_percent_of_the_mean_size": 12.8, "mean_absolute_difference_in_changes_between_members_as_percent_of_their_mean_size": 8.4}, "ωB97M-V in C-PCM against ωB97M-V": {"on_each_member's_sign": {"agree": 4, "disagree": 0}, "on_each_pair's_order": {"agree": 6, "disagree": 0}, "mean_difference": -13.1, "mean_absolute_difference_as_percent_of_the_mean_size": 9.4, "mean_absolute_difference_in_changes_between_members_as_percent_of_their_mean_size": 12.2}}}]}